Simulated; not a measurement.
{"material": "R-3m Bi₂Te₃(0001) on Pm-3m SrTiO₃(110)", "family": "junctions of semiconductors and insulators", "design": {"substrate": "SrTiO3", "film": "Bi2Te3", "fit": 1}, "method": "One abrupt interface between two stoichiometric slabs in vacuum, at 0 K, with the film strained to the substrate. Indices are on the axes of each space group's standard setting. Each crystal was relaxed beforehand in r²SCAN+rVV10 in VASP. The learned potential PET-MAD ranked its faces and endings, and with D3 chose the arrangement, and but for magnetic metals and some other magnets set the film's thinning and inner displacements and each slab's far face, which DFT holds as they are. r²SCAN+rVV10 in our DFT code (PAW, 480 eV, dipole correction) relaxed up to 6 Å on each side of the interface, and the same atoms of each slab alone, for up to three pairs of endings. The values are those of the pair with the highest work of separation less the cost of its two cuts, which is the potential's less what the bare slabs gain in DFT. Band edges are those of the unstrained bulk crystals in HSE06, plus any spin–orbit shift, lined up by the atoms' potentials in each slab's middle, and followed to the interface along any field there. The spin–orbit shifts of Bi₂Te₃ are HSE06's own, on that build. They're how far the whole zone's edges move, against the mean potential, when the coupling is turned on. The spin–orbit shifts of SrTiO₃ are from r²SCAN in VASP.", "check_against_measurements": {"summary": "The valence offsets were compared with published measurements on 103 pairs, whatever face was measured, and the conduction offsets on 40, many of them derived from measured gaps. They were 0.91 and 0.93 eV off (root mean square). Half of the valence offsets were within 0.38 eV, but 19 missed by over 1 eV, and the worst by 3.9 eV. Sorted afterwards, those with a face that is said to be made neutral by a partly filled plane, or with a warning of a field, did no better than predicting no change, and those with a gap of over 6 eV were about 1.2 eV off. The work and the dipole are unchecked. About a fifth of the library was added after this comparison: most of its magnets, ordered alloys and semimetals, every crystal of over 24 atoms, and those with Pr, Nd or a noble gas.", "properties": {"valence offset": {"bar": "missed, with a mean error in a change of 0.92 eV, against a bar of 0.35 and 1.76 for predicting no change", "least_change_taken_as_resolved": "0.95 eV"}, "conduction offset": {"bar": "missed, with a mean error in a change of 0.70 eV, against a bar of 0.35 and 1.42 for predicting no change", "least_change_taken_as_resolved": "0.95 eV"}}}, "known_limit": "Our DFT code often warns that a k-mesh, which is shifted off Γ, lacks the crystal's symmetry. For 107 bulk crystals with that warning, the HSE06 gaps were within 0.1 eV of VASP's. Its effect on the slabs is untested.", "warnings": ["Nothing tests how far the two crystals would react in time, or whether this interface could be grown. Other faces, endings or oxygen contents can give very different values."], "caution": "Some of these results are doubtful; see the notes after them.", "substrate": {"formula": "SrTiO3", "space_group": "Pm-3m", "lattice_lengths_A": [3.902, 3.902, 3.902], "face": "(110)", "cells_in_the_ending": 1, "outer_planes_before_relaxing": "O, SrTiO at 1.4 Å, O₂ at 2.8 Å (the cut goes through a plane of O₂, and leaves it partly filled, with O)", "on_the_relaxed_bare_face": "each element's outermost atom lies at a depth of 0.0 Å for O, 1.0 Å for Ti and 1.0 Å for Sr", "hse06_gap_eV": 3.34, "r2scan_rvv10_gap_without_spin_orbit_coupling_eV": 2.27, "spin_orbit_coupling_included": true, "bare_ionisation_energy_eV": 7.16, "bare_electron_affinity_eV": 3.83}, "film": {"formula": "Bi2Te3", "space_group": "R-3m", "lattice_lengths_A": [4.393, 4.393, 31.582], "face": "(0001)", "cells_in_the_ending": 1, "outer_planes_before_relaxing": "Te, Bi at 1.7 Å", "on_the_relaxed_bare_face": "each element's outermost atom lies at a depth of 0.0 Å for Te and 1.7 Å for Bi", "note": "The lattice lengths are the unstrained crystal's, and the bare levels the strained film's.", "hse06_gap_eV": 0.08, "r2scan_rvv10_gap_without_spin_orbit_coupling_eV": 0.72, "spin_orbit_coupling_included": true, "bare_ionisation_energy_eV": 5.37, "bare_electron_affinity_eV": 5.29}, "fit": "5 cells of Bi₂Te₃(0001) on 4 of SrTiO₃(110), with [10-10] along [001], in 86.1 Å² and 215 atoms; the film is strained by +2.6% and +0.5% in the plane and −1.7% along its normal", "values": {"valence_offset_eV": 1.83, "conduction_offset_eV": -1.42, "work_of_separation_J_per_m2": 0.32, "shortest_distance_across_A": 3.2, "interface_dipole_eV": 0.04, "alignment": "straddling (type I), with the lower conduction edge in Bi₂Te₃ and the higher valence edge in Bi₂Te₃"}, "standard_errors": {}, "definitions": {"valence_offset_eV": "The film's valence edge less the substrate's.", "conduction_offset_eV": "The film's conduction edge less the substrate's.", "work_of_separation_J_per_m2": "The energy to part the interface into two relaxed slabs, with the film still strained.", "shortest_distance_across_A": "The shortest distance between an atom of the substrate and one of the film.", "interface_dipole_eV": "How far joining raises the film's levels against the substrate's, from where a common vacuum level puts them."}, "search": ["the learned potential PET-MAD, with D3's dispersion, relaxed 32 placings, and has a work of separation of 0.38 J/m² for this one", "SrTiO₃ ends, before relaxing and in one cell of its face, in O, SrTiO at 1.4 Å, O₂ at 2.8 Å (the cut goes through a plane of O₂, and leaves it partly filled, with O)", "Bi₂Te₃ ends, before relaxing and in one cell of its face, in Te, Bi at 1.7 Å"], "other_endings": [], "bonding": "shortest distance across 3.20 Å (Te–O, the film's atom first); contacts within 1.17 times their covalent radii and 0.7 Å of both atoms' shortest: Te–Sr 3.5 per nm² at 3.57–3.83 Å", "structure": {"cell_A": [[-7.804, 0.0, 0.0], [-3.902, -11.036, 0.0], [0.0, 0.0, 64.0]], "symbols": "O Sr Ti O O O Sr Ti O O O Sr Ti O O O Sr Ti O O O Sr Ti O O O Sr Ti O O O Sr Ti O O O Sr Ti O O O Sr Ti O O O Sr Ti O O O Sr Ti O O O Sr Ti O O O Sr Ti O O O Sr Ti O O O Sr Ti O O O Sr Ti O O O Sr Ti O O O Sr Ti O O O Sr Ti O O O Sr Ti O O O Sr Ti O O O Sr Ti O O O Sr Ti O O O Sr Ti O O O Sr Ti O O O Sr Ti O O O Sr Ti O O O Sr Ti O O Te Bi Te Bi Te Te Bi Te Bi Te Te Bi Te Bi Te Te Bi Te Bi Te Te Bi Te Bi Te Te Bi Te Bi Te Te Bi Te Bi Te Te Bi Te Bi Te Te Bi Te Bi Te Te Bi Te Bi Te Te Bi Te Bi Te Te Bi Te Bi Te Te Bi Te Bi Te Te Bi Te Bi Te Te Bi Te Bi Te", "substrate_atoms": 140, "positions_from_the_learned_potential_A": [[-5.85, -1.08, 7.41], [-7.8, -5.44, 8.49], [-5.85, -2.48, 8.43], [-7.8, -2.92, 8.31], [-5.85, -4.32, 9.72], [-5.85, -1.55, 9.98], [-7.8, -2.72, 11.26], [-5.85, -5.45, 11.21], [-7.8, -5.54, 11.22], [-5.85, -1.38, 12.6], [-5.85, -4.14, 12.6], [-7.8, -5.52, 13.98], [-5.85, -2.76, 13.98], [-7.8, -2.76, 13.98], [-5.85, -4.14, 15.36], [-5.85, -1.38, 15.36], [-7.8, -2.76, 16.74], [-5.85, -5.52, 16.74], [-7.8, -5.52, 16.74], [-5.85, -1.38, 18.12], [-5.85, -4.14, 18.12], [-7.8, -5.52, 19.5], [-5.85, -2.76, 19.5], [-7.8, -2.76, 19.5], [-5.86, -4.12, 20.95], [-5.85, -1.36, 20.81], [-7.81, -2.75, 22.2], [-5.87, -5.49, 22.28], [-7.8, -5.6, 22.27], [-5.86, -1.63, 23.44], [-5.87, -4.41, 23.81], [-7.81, -5.5, 25.07], [-5.85, -2.58, 24.98], [-7.8, -2.93, 25.09], [-5.81, -1.21, 26.07], [-1.95, -1.08, 7.41], [-3.9, -5.44, 8.49], [-1.95, -2.48, 8.43], [-3.9, -2.92, 8.31], [-1.95, -4.32, 9.72], [-1.95, -1.55, 9.98], [-3.9, -2.72, 11.26], [-1.95, -5.45, 11.21], [-3.9, -5.54, 11.22], [-1.95, -1.38, 12.6], [-1.95, -4.14, 12.6], [-3.9, -5.52, 13.98], [-1.95, -2.76, 13.98], [-3.9, -2.76, 13.98], [-1.95, -4.14, 15.36], [-1.95, -1.38, 15.36], [-3.9, -2.76, 16.74], [-1.95, -5.52, 16.74], [-3.9, -5.52, 16.74], [-1.95, -1.38, 18.12], [-1.95, -4.14, 18.12], [-3.9, -5.52, 19.5], [-1.95, -2.76, 19.5], [-3.9, -2.76, 19.5], [-1.94, -4.12, 20.95], [-1.95, -1.36, 20.81], [-3.91, -2.75, 22.21], [-1.96, -5.48, 22.28], [-3.9, -5.54, 22.25], [-1.94, -1.63, 23.44], [-1.94, -4.41, 23.81], [-3.9, -5.51, 25.03], [-1.95, -2.58, 24.97], [-3.9, -2.98, 25.04], [-1.99, -1.21, 26.06], [-5.85, -6.6, 7.41], [-7.8, -10.96, 8.49], [-5.85, -8.0, 8.43], [-7.8, -8.43, 8.31], [-5.85, -9.83, 9.72], [-5.85, -7.07, 9.98], [-7.8, -8.24, 11.26], [-5.85, -10.97, 11.21], [-3.9, -0.02, 11.22], [-5.85, -6.9, 12.6], [-5.85, -9.66, 12.6], [-3.9, 0.0, 13.98], [-5.85, -8.28, 13.98], [-7.8, -8.28, 13.98], [-5.85, -9.66, 15.36], [-5.85, -6.9, 15.36], [-7.8, -8.28, 16.74], [-1.95, 0.0, 16.74], [-3.9, 0.0, 16.74], [-5.85, -6.9, 18.12], [-5.85, -9.66, 18.12], [-3.9, 0.0, 19.5], [-5.85, -8.28, 19.5], [-7.8, -8.28, 19.5], [-5.86, -9.63, 20.95], [-5.85, -6.88, 20.81], [-7.81, -8.26, 22.22], [-5.86, -11.0, 22.28], [-3.9, -0.05, 22.28], [-5.8, -7.15, 23.44], [-5.84, -9.93, 23.81], [-7.8, -11.0, 25.07], [-5.86, -8.09, 24.98], [-7.8, -8.44, 25.0], [-5.86, -6.72, 26.06], [-9.75, -6.6, 7.41], [-3.9, -10.96, 8.49], [-9.75, -8.0, 8.43], [-3.9, -8.43, 8.31], [-9.75, -9.83, 9.72], [-9.76, -7.07, 9.98], [-3.9, -8.24, 11.26], [-9.75, -10.97, 11.21], [-7.8, -0.02, 11.22], [-9.76, -6.9, 12.6], [-9.76, -9.66, 12.6], [0.0, 0.0, 13.98], [-9.76, -8.28, 13.98], [-3.9, -8.28, 13.98], [-9.76, -9.66, 15.36], [-9.76, -6.9, 15.36], [-3.9, -8.28, 16.74], [-5.85, 0.0, 16.74], [0.0, 0.0, 16.74], [-9.76, -6.9, 18.12], [-9.76, -9.66, 18.12], [0.0, 0.0, 19.5], [-9.76, -8.28, 19.5], [-3.9, -8.28, 19.5], [-9.75, -9.63, 20.95], [-9.76, -6.88, 20.81], [-3.91, -8.28, 22.2], [-9.76, -11.0, 22.28], [-7.8, -0.05, 22.25], [-9.81, -7.14, 23.44], [-9.76, -9.92, 23.81], [-7.8, -0.0, 25.05], [-9.77, -8.09, 24.98], [-3.9, -8.49, 25.12], [-9.75, -6.72, 26.07], [-9.0, -7.13, 56.59], [-10.32, -9.33, 54.92], [-3.84, -7.12, 52.88], [-9.07, -7.12, 50.88], [-10.38, -9.33, 49.2], [-3.84, -7.13, 46.23], [-5.15, -9.33, 44.55], [-10.36, -9.33, 42.54], [-3.87, -7.12, 40.53], [-5.18, -9.33, 38.85], [-10.35, -9.34, 35.89], [-3.85, -7.13, 34.21], [-9.08, -7.11, 32.25], [-10.38, -9.32, 30.22], [-3.91, -7.13, 28.55], [-5.1, -9.33, 56.59], [-2.51, -0.5, 54.92], [-7.74, -9.33, 52.88], [-5.17, -9.33, 50.88], [-2.58, -0.5, 49.2], [-7.74, -9.34, 46.23], [-5.15, -0.5, 44.55], [-2.56, -0.5, 42.54], [-7.77, -9.33, 40.53], [-5.18, -0.5, 38.85], [-2.54, -0.51, 35.89], [-7.76, -9.33, 34.21], [-5.19, -9.34, 32.18], [-2.61, -0.51, 30.15], [-7.83, -9.38, 28.46], [-1.2, -2.71, 56.59], [-2.51, -4.92, 54.92], [-3.84, -2.71, 52.88], [-1.27, -2.71, 50.88], [-2.58, -4.92, 49.2], [-3.84, -2.71, 46.23], [-5.15, -4.92, 44.55], [-2.56, -4.92, 42.54], [-3.87, -2.71, 40.53], [-5.18, -4.92, 38.85], [-2.54, -4.92, 35.89], [-3.85, -2.71, 34.21], [-1.27, -2.7, 32.21], [-2.61, -4.92, 30.21], [-3.91, -2.77, 28.51], [-5.1, -0.5, 56.59], [-6.42, -2.71, 54.92], [-7.74, -0.5, 52.88], [-5.17, -0.5, 50.88], [-6.48, -2.71, 49.2], [-7.74, -0.51, 46.23], [-1.25, -2.71, 44.55], [-6.46, -2.71, 42.54], [-7.77, -0.5, 40.53], [-1.28, -2.71, 38.85], [-6.44, -2.71, 35.89], [-7.76, -0.5, 34.21], [-5.19, -0.5, 32.23], [-6.46, -2.69, 30.18], [-7.83, -0.45, 28.59], [-5.1, -4.92, 56.59], [-6.42, -7.12, 54.92], [-7.74, -4.92, 52.88], [-5.17, -4.92, 50.88], [-6.48, -7.13, 49.2], [-7.74, -4.92, 46.23], [-9.06, -7.13, 44.55], [-6.46, -7.13, 42.54], [-7.77, -4.92, 40.53], [-9.08, -7.13, 38.85], [-6.44, -7.13, 35.89], [-7.76, -4.92, 34.21], [-5.21, -4.94, 32.17], [-6.48, -7.14, 30.12], [-7.83, -4.87, 28.54]], "relaxed_positions_A": [[-5.85, -1.08, 7.41], [-7.8, -5.44, 8.49], [-5.85, -2.48, 8.43], [-7.8, -2.92, 8.31], [-5.85, -4.32, 9.72], [-5.85, -1.55, 9.98], [-7.8, -2.72, 11.26], [-5.85, -5.45, 11.21], [-7.8, -5.54, 11.22], [-5.85, -1.38, 12.6], [-5.85, -4.14, 12.6], [-7.8, -5.52, 13.98], [-5.85, -2.76, 13.98], [-7.8, -2.76, 13.98], [-5.85, -4.14, 15.36], [-5.85, -1.38, 15.36], [-7.8, -2.76, 16.74], [-5.85, -5.52, 16.74], [-7.8, -5.52, 16.74], [-5.85, -1.38, 18.12], [-5.85, -4.14, 18.12], [-7.8, -5.52, 19.5], [-5.85, -2.76, 19.5], [-7.8, -2.76, 19.5], [-5.87, -4.12, 20.95], [-5.85, -1.36, 20.82], [-7.81, -2.77, 22.21], [-5.86, -5.49, 22.27], [-7.8, -5.6, 22.27], [-5.86, -1.62, 23.45], [-5.87, -4.4, 23.8], [-7.81, -5.51, 25.04], [-5.85, -2.57, 24.99], [-7.8, -2.94, 25.1], [-5.82, -1.19, 26.06], [-1.95, -1.08, 7.41], [-3.9, -5.44, 8.49], [-1.95, -2.48, 8.43], [-3.9, -2.92, 8.31], [-1.95, -4.32, 9.72], [-1.95, -1.55, 9.98], [-3.9, -2.72, 11.26], [-1.95, -5.45, 11.21], [-3.9, -5.54, 11.22], [-1.95, -1.38, 12.6], [-1.95, -4.14, 12.6], [-3.9, -5.52, 13.98], [-1.95, -2.76, 13.98], [-3.9, -2.76, 13.98], [-1.95, -4.14, 15.36], [-1.95, -1.38, 15.36], [-3.9, -2.76, 16.74], [-1.95, -5.52, 16.74], [-3.9, -5.52, 16.74], [-1.95, -1.38, 18.12], [-1.95, -4.14, 18.12], [-3.9, -5.52, 19.5], [-1.95, -2.76, 19.5], [-3.9, -2.76, 19.5], [-1.94, -4.12, 20.95], [-1.96, -1.36, 20.82], [-3.9, -2.76, 22.21], [-1.96, -5.49, 22.27], [-3.9, -5.54, 22.25], [-1.94, -1.62, 23.45], [-1.94, -4.4, 23.8], [-3.9, -5.51, 25.0], [-1.95, -2.57, 24.99], [-3.9, -2.97, 25.05], [-1.98, -1.19, 26.06], [-5.85, -6.6, 7.41], [-7.8, -10.96, 8.49], [-5.85, -8.0, 8.43], [-7.8, -8.43, 8.31], [-5.85, -9.83, 9.72], [-5.85, -7.07, 9.98], [-7.8, -8.24, 11.26], [-5.85, -10.97, 11.21], [-3.9, -0.02, 11.22], [-5.85, -6.9, 12.6], [-5.85, -9.66, 12.6], [-3.9, 0.0, 13.98], [-5.85, -8.28, 13.98], [-7.8, -8.28, 13.98], [-5.85, -9.66, 15.36], [-5.85, -6.9, 15.36], [-7.8, -8.28, 16.74], [-1.95, 0.0, 16.74], [-3.9, 0.0, 16.74], [-5.85, -6.9, 18.12], [-5.85, -9.66, 18.12], [-3.9, 0.0, 19.5], [-5.85, -8.28, 19.5], [-7.8, -8.28, 19.5], [-5.86, -9.63, 20.95], [-5.85, -6.88, 20.82], [-7.81, -8.28, 22.23], [-5.86, -11.01, 22.28], [-3.9, -0.05, 22.27], [-5.8, -7.14, 23.45], [-5.84, -9.92, 23.8], [-7.8, -11.01, 25.04], [-5.85, -8.09, 24.99], [-7.8, -8.44, 25.02], [-5.86, -6.7, 26.05], [-9.75, -6.6, 7.41], [-3.9, -10.96, 8.49], [-9.75, -8.0, 8.43], [-3.9, -8.43, 8.31], [-9.75, -9.83, 9.72], [-9.76, -7.07, 9.98], [-3.9, -8.24, 11.26], [-9.75, -10.97, 11.21], [-7.8, -0.02, 11.22], [-9.76, -6.9, 12.6], [-9.76, -9.66, 12.6], [0.0, 0.0, 13.98], [-9.76, -8.28, 13.98], [-3.9, -8.28, 13.98], [-9.76, -9.66, 15.36], [-9.76, -6.9, 15.36], [-3.9, -8.28, 16.74], [-5.85, 0.0, 16.74], [0.0, 0.0, 16.74], [-9.76, -6.9, 18.12], [-9.76, -9.66, 18.12], [0.0, 0.0, 19.5], [-9.76, -8.28, 19.5], [-3.9, -8.28, 19.5], [-9.75, -9.63, 20.95], [-9.76, -6.88, 20.82], [-3.9, -8.29, 22.2], [-9.76, -11.01, 22.28], [-7.8, -0.05, 22.25], [-9.81, -7.14, 23.45], [-9.76, -9.92, 23.8], [-7.8, -0.01, 25.03], [-9.76, -8.09, 24.99], [-3.9, -8.5, 25.14], [-9.75, -6.7, 26.06], [-9.01, -7.12, 56.62], [-10.33, -9.33, 54.95], [-3.85, -7.12, 52.91], [-9.08, -7.12, 50.91], [-10.4, -9.33, 49.23], [-3.86, -7.12, 46.26], [-5.17, -9.33, 44.58], [-10.37, -9.33, 42.57], [-3.88, -7.12, 40.56], [-5.19, -9.33, 38.88], [-10.36, -9.33, 35.92], [-3.87, -7.12, 34.24], [-9.08, -7.12, 32.25], [-10.4, -9.32, 30.25], [-3.9, -7.13, 28.56], [-5.11, -9.33, 56.62], [-2.53, -0.5, 54.95], [-7.75, -9.33, 52.91], [-5.18, -9.33, 50.91], [-2.59, -0.5, 49.23], [-7.76, -9.33, 46.26], [-5.17, -0.5, 44.58], [-2.57, -0.5, 42.57], [-7.78, -9.33, 40.56], [-5.19, -0.5, 38.88], [-2.55, -0.5, 35.92], [-7.77, -9.33, 34.24], [-5.2, -9.33, 32.2], [-2.6, -0.5, 30.18], [-7.82, -9.36, 28.49], [-1.21, -2.71, 56.62], [-2.53, -4.91, 54.95], [-3.85, -2.71, 52.91], [-1.28, -2.71, 50.91], [-2.59, -4.92, 49.23], [-3.86, -2.71, 46.26], [-5.17, -4.92, 44.58], [-2.57, -4.92, 42.57], [-3.88, -2.71, 40.56], [-5.19, -4.92, 38.88], [-2.55, -4.92, 35.92], [-3.87, -2.71, 34.24], [-1.28, -2.7, 32.23], [-2.62, -4.92, 30.23], [-3.91, -2.76, 28.53], [-5.11, -0.5, 56.62], [-6.43, -2.71, 54.95], [-7.75, -0.5, 52.91], [-5.18, -0.5, 50.91], [-6.49, -2.71, 49.23], [-7.76, -0.5, 46.26], [-1.27, -2.71, 44.58], [-6.47, -2.71, 42.57], [-7.78, -0.5, 40.56], [-1.29, -2.71, 38.88], [-6.46, -2.71, 35.92], [-7.77, -0.5, 34.24], [-5.19, -0.51, 32.24], [-6.47, -2.7, 30.22], [-7.82, -0.46, 28.59], [-5.11, -4.92, 56.62], [-6.43, -7.12, 54.95], [-7.75, -4.91, 52.91], [-5.18, -4.91, 50.91], [-6.49, -7.12, 49.23], [-7.76, -4.92, 46.26], [-9.07, -7.12, 44.58], [-6.47, -7.12, 42.57], [-7.78, -4.91, 40.56], [-9.09, -7.12, 38.88], [-6.46, -7.12, 35.92], [-7.77, -4.92, 34.24], [-5.21, -4.93, 32.2], [-6.47, -7.12, 30.16], [-7.82, -4.88, 28.55]], "largest_force_eV_per_A": 0.051}, "notes_on_the_results": {"warnings": ["SrTiO₃'s bare levels, and so the dipole, are those of its partly filled plane, and may be far from a real surface's. So may the line-up, where the crystals hardly bond.", "Spin–orbit coupling may close or invert Bi₂Te₃'s gap, so its edges may be out by a few tenths of an eV.", "The comparison with measurements had no search of the whole zone, and took every spin–orbit shift from r²SCAN, so it doesn't test how the edges of Bi₂Te₃ are found here."]}, "run_times": ["structure search with the learned potential PET-MAD and D3 (215 atoms): 616 s on 16 vCPUs (AMD EPYC).", "r²SCAN+rVV10 potentials and edges of a bulk crystal in our DFT code, 2 runs (5 atoms): 4 to 7 s each on 16 vCPUs (AMD EPYC).", "HSE06 band edges of a bulk crystal in our DFT code, 2 runs (5 atoms): 5 to 10 s each on 16 vCPUs (AMD EPYC, Intel Xeon).", "r²SCAN+rVV10 relaxation of a slab in our DFT code, 3 runs (75 to 215 atoms): 127 to 952 s each on 16 vCPUs (AMD EPYC, Intel Xeon).", "r²SCAN+rVV10 single point of a slab in our DFT code, 3 runs (75 to 215 atoms): 93 to 588 s each on 16 vCPUs (AMD EPYC, Intel Xeon).", "HSE06 band edges of SrTiO₃, at listed points and over the zone, in our DFT code (5 atoms): 12 s on 16 vCPUs (Intel Xeon).", "HSE06 band edges of Bi₂Te₃, at listed points and over the zone, in our DFT code (5 atoms): 14 s on 16 vCPUs (AMD EPYC).", "HSE06 band edges of Bi₂Te₃ over the zone, without and with spin–orbit coupling, each started from r²SCAN, in our DFT code (5 atoms): 174 s on 16 vCPUs (Intel Xeon)."]}